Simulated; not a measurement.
{"material": "Fm-3m NbC(100) on P4₂/mnm MgF₂(100)", "family": "metals on semiconductors and insulators", "design": {"substrate": "MgF2", "film": "NbC", "fit": 1}, "method": "One abrupt interface between two stoichiometric slabs in vacuum, at 0 K, with the film strained to the substrate. Indices are on the axes of each space group's standard setting. Each crystal was relaxed beforehand in r²SCAN+rVV10 in VASP. The learned potential PET-MAD ranked its faces and endings, and with D3 chose the arrangement, and but for magnetic metals and some other magnets set the film's thinning and inner displacements and each slab's far face, which DFT holds as they are. r²SCAN+rVV10 in our DFT code (PAW, 480 eV, dipole correction) relaxed up to 6 Å on each side of the interface, and the same atoms of each slab alone, for up to three pairs of endings. The values are those of the pair with the highest work of separation less the cost of its two cuts, which is the potential's less what the bare slabs gain in DFT. Band edges are those of the unstrained bulk crystals in HSE06, plus any spin–orbit shift from r²SCAN in VASP, lined up by the atoms' potentials in each slab's middle, and followed to the interface along any field there.", "check_against_measurements": {"summary": "The barriers were compared with published measurements on 249 pairs, whatever face was measured and with a pair's two barriers related by its measured gap, and were 0.45 eV off for electrons and 0.53 for holes (root mean square), with the largest misses on wide gaps. Their differences between two substrates under one metal beat predicting none, though for electrons only narrowly without the gaps of over 5 eV, but those between two metals on one substrate didn't: they were 0.44 eV off against 0.38, though 70% of those measured at 0.2 eV or more had the right sign. The works were compared with those of 62 pairs, mostly from liquid drops on ceramics or glass and then raised by 28% (the median by which the solid metals' calculated surface energies exceed their liquids' measured surface tensions), and were 0.76 J/m² too high on average, most of all on nitrides, SiC and diamond, and their differences were worse than predicting none (1.04 against 0.54 J/m²). The dipole is unchecked. Where two metals' barriers were calculated to differ by 0.65 eV or more, the measured difference was typically a third of that, so a ranking of metals is the calculation's, and may not hold in real contacts. The 25 electron barriers that were calculated at 0.6 eV or less, with 1.5 eV or more for holes, were 0.5 eV too low on average. About a fifth of the library was added after this comparison: most of its magnets, ordered alloys and semimetals, every crystal of over 24 atoms, and those with Pr, Nd or a noble gas. Eleven electron barriers with those metals, seven of them Cr's, were then 0.77 eV off, or 0.43 without Cr on BN, which was 2.2 eV too low. Three more were stopped unfinished.", "properties": {"electron barrier": {"bar": "missed, with an error in a change of substrate of 0.63 eV, against a bar of 0.40 and 1.31 for predicting no change", "least_change_taken_as_resolved": "0.65 eV"}, "hole barrier": {"bar": "missed, with an error in a change of substrate of 0.80 eV, against a bar of 0.40 and 1.71 for predicting no change", "least_change_taken_as_resolved": "0.8 eV"}}, "failed": {"a barrier's change between two metals on one substrate": "an error of 0.44 eV, against a bar of 0.40 and 0.38 for predicting no change", "work of separation": "an error in a change of 1.04 J/m², against a bar of 0.45 and 0.54 for predicting no change"}}, "warnings": ["Nothing tests how far the two crystals would react in time, or whether this interface could be grown. Other faces, endings or oxygen contents can give very different values."], "caution": "Some of these results are doubtful; see the notes after them.", "substrate": {"formula": "MgF2", "space_group": "P4_2/mnm", "lattice_lengths_A": [4.586, 4.586, 3.027], "face": "(100)", "cells_in_the_ending": 1, "outer_planes_before_relaxing": "F, Mg at 0.9 Å, F at 1.8 Å, F at 2.3 Å", "on_the_relaxed_bare_face": "each element's outermost atom lies at a depth of 0.0 Å for F and 1.0 Å for Mg", "hse06_gap_eV": 9.63, "r2scan_rvv10_gap_without_spin_orbit_coupling_eV": 8.14, "spin_orbit_coupling_included": false, "bare_ionisation_energy_eV": 11.62, "bare_electron_affinity_eV": 1.99}, "film": {"formula": "NbC", "space_group": "Fm-3m", "lattice_lengths_A": [4.475, 4.475, 4.475], "face": "(100)", "cells_in_the_ending": 1, "outer_planes_before_relaxing": "NbC, NbC at 2.2 Å", "on_the_relaxed_bare_face": "each element's outermost atom lies at a depth of 0.0 Å for C and 0.2 Å for Nb", "note": "The lattice lengths are the unstrained crystal's, and the bare levels the strained film's.", "bare_work_function_eV": 3.71}, "fit": "4 cells of NbC(100) on 3 of MgF₂(100), with [001] along [010], in 41.6 Å² and 120 atoms; the film is strained by +2.5% and +1.5% in the plane and −0.4% along its normal", "values": {"electron_barrier_eV": 2.23, "hole_barrier_eV": 7.41, "work_of_separation_J_per_m2": 0.41, "shortest_distance_across_A": 2.28, "interface_dipole_eV": -0.5}, "standard_errors": {}, "definitions": {"electron_barrier_eV": "The substrate's conduction edge less the Fermi level.", "hole_barrier_eV": "The Fermi level less the substrate's valence edge.", "work_of_separation_J_per_m2": "The energy to part the interface into two relaxed slabs, with the film still strained.", "shortest_distance_across_A": "The shortest distance between an atom of the substrate and one of the film.", "interface_dipole_eV": "How far joining raises the film's levels against the substrate's, from where a common vacuum level puts them."}, "search": ["the learned potential PET-MAD, with D3's dispersion, relaxed 32 placings, and has a work of separation of 0.47 J/m² for this one", "MgF₂ ends, before relaxing and in one cell of its face, in F, Mg at 0.9 Å, F at 1.8 Å, F at 2.3 Å", "NbC ends, before relaxing and in one cell of its face, in NbC, NbC at 2.2 Å"], "other_endings": [], "bonding": "shortest distance across 2.28 Å (Nb–F, the film's atom first); contacts within 1.17 times their covalent radii and 0.7 Å of both atoms' shortest: Nb–F 7.2 per nm² at 2.28–2.35 Å, Nb–Mg 2.4 per nm² at 3.24 Å", "structure": {"cell_A": [[0.0, 4.586, 0.0], [-9.08, 0.0, 0.0], [0.0, 0.0, 44.8]], "symbols": "F Mg F F Mg F F Mg F F Mg F F Mg F F Mg F F Mg F F Mg F F Mg F F Mg F F Mg F F Mg F F Mg F F Mg F F Mg F F Mg F F Mg F F Mg F F Mg F F Mg F F Mg F F Mg F F Mg F F Mg F Nb C Nb C Nb C Nb C Nb C Nb C Nb C Nb C Nb C Nb C Nb C Nb C Nb C Nb C Nb C Nb C Nb C Nb C Nb C Nb C Nb C Nb C Nb C Nb C", "substrate_atoms": 72, "positions_from_the_learned_potential_A": [[-6.05, 1.64, 6.67], [-4.54, 2.24, 7.65], [-6.05, 3.31, 8.5], [-4.54, 0.95, 9.11], [-6.05, 0.0, 9.99], [-4.54, 3.66, 10.88], [-6.05, 1.37, 11.4], [-4.54, 2.29, 12.3], [-6.05, 3.2, 13.21], [-4.54, 0.9, 13.69], [-6.05, 0.0, 14.59], [-4.54, 3.68, 15.5], [-6.05, 1.39, 15.98], [-4.54, 2.29, 16.89], [-6.05, 3.2, 17.79], [-4.54, 0.9, 18.28], [-6.05, 0.0, 19.18], [-4.54, 3.71, 20.11], [-6.11, 1.41, 20.56], [-4.54, 2.28, 21.38], [-6.0, 3.09, 22.48], [-4.54, 0.69, 22.49], [-6.03, 0.1, 23.66], [-4.54, 0.68, 24.81], [-3.03, 1.64, 6.67], [-1.51, 2.24, 7.65], [-3.03, 3.31, 8.5], [-1.51, 0.95, 9.11], [-3.03, 0.0, 9.99], [-1.51, 3.66, 10.88], [-3.03, 1.37, 11.4], [-1.51, 2.29, 12.3], [-3.03, 3.2, 13.21], [-1.51, 0.9, 13.69], [-3.03, 0.0, 14.59], [-1.51, 3.68, 15.5], [-3.03, 1.39, 15.98], [-1.51, 2.29, 16.89], [-3.03, 3.2, 17.79], [-1.51, 0.9, 18.28], [-3.03, 0.0, 19.18], [-1.51, 3.7, 20.16], [-2.97, 1.4, 20.57], [-1.49, 2.28, 21.52], [-3.08, 3.09, 22.48], [-1.43, 0.95, 23.05], [-3.05, 0.1, 23.65], [-1.8, 3.67, 24.71], [-0.0, 1.64, 6.67], [-7.57, 2.24, 7.65], [-0.0, 3.31, 8.5], [-7.57, 0.95, 9.11], [-0.0, 0.0, 9.99], [-7.57, 3.66, 10.88], [-9.08, 1.37, 11.4], [-7.57, 2.29, 12.3], [0.0, 3.2, 13.21], [-7.57, 0.9, 13.69], [0.0, 0.0, 14.59], [-7.57, 3.68, 15.5], [0.0, 1.39, 15.98], [-7.57, 2.29, 16.89], [0.0, 3.2, 17.79], [-7.57, 0.9, 18.28], [0.0, 0.0, 19.18], [-7.56, 3.7, 20.16], [-9.08, 1.37, 20.63], [-7.59, 2.28, 21.52], [-0.0, 3.19, 22.49], [-7.66, 0.95, 23.06], [-0.0, 4.33, 24.06], [-7.28, 3.66, 24.71], [-2.27, 1.18, 37.93], [-2.27, 3.47, 38.13], [-2.27, 3.47, 35.82], [-2.27, 1.17, 35.88], [-2.27, 1.17, 33.63], [-2.27, 3.47, 33.63], [-2.28, 3.5, 31.35], [-2.27, 1.2, 31.42], [-2.31, 1.19, 29.2], [-2.27, 3.48, 29.14], [-2.24, 3.46, 27.06], [-2.24, 1.19, 26.88], [-6.81, 1.18, 37.93], [-6.81, 3.47, 38.13], [-6.81, 3.47, 35.82], [-6.81, 1.17, 35.88], [-6.81, 1.17, 33.63], [-6.81, 3.47, 33.63], [-6.81, 3.5, 31.35], [-6.81, 1.2, 31.42], [-6.77, 1.18, 29.2], [-6.82, 3.48, 29.14], [-6.84, 3.46, 27.05], [-6.84, 1.19, 26.88], [-4.54, 3.47, 37.93], [-4.54, 1.17, 38.13], [-4.54, 1.17, 35.82], [-4.54, 3.47, 35.88], [-4.54, 3.47, 33.63], [-4.54, 1.17, 33.63], [-4.54, 1.14, 31.36], [-4.55, 3.44, 31.41], [-4.54, 3.44, 29.18], [-4.54, 1.15, 29.14], [-4.54, 1.17, 27.04], [-4.54, 3.41, 26.89], [-9.08, 3.47, 37.93], [-9.08, 1.17, 38.13], [-9.08, 1.17, 35.82], [-9.08, 3.47, 35.88], [-9.08, 3.47, 33.63], [-9.08, 1.17, 33.63], [-9.07, 1.16, 31.38], [-0.01, 3.45, 31.43], [-0.0, 3.48, 29.23], [-9.08, 1.18, 29.17], [-0.0, 1.2, 27.16], [-0.0, 3.49, 26.91]], "relaxed_positions_A": [[-6.05, 1.64, 6.67], [-4.54, 2.24, 7.65], [-6.05, 3.31, 8.5], [-4.54, 0.95, 9.11], [-6.05, 0.0, 9.99], [-4.54, 3.66, 10.88], [-6.05, 1.37, 11.4], [-4.54, 2.29, 12.3], [-6.05, 3.2, 13.21], [-4.54, 0.9, 13.69], [-6.05, 0.0, 14.59], [-4.54, 3.68, 15.5], [-6.05, 1.39, 15.98], [-4.54, 2.29, 16.89], [-6.05, 3.2, 17.79], [-4.54, 0.9, 18.28], [-6.05, 0.0, 19.18], [-4.54, 3.69, 20.06], [-6.12, 1.42, 20.52], [-4.54, 2.28, 21.36], [-5.99, 3.12, 22.42], [-4.54, 0.71, 22.47], [-6.03, 0.1, 23.64], [-4.54, 0.64, 24.78], [-3.03, 1.64, 6.67], [-1.51, 2.24, 7.65], [-3.03, 3.31, 8.5], [-1.51, 0.95, 9.11], [-3.03, 0.0, 9.99], [-1.51, 3.66, 10.88], [-3.03, 1.37, 11.4], [-1.51, 2.29, 12.3], [-3.03, 3.2, 13.21], [-1.51, 0.9, 13.69], [-3.03, 0.0, 14.59], [-1.51, 3.68, 15.5], [-3.03, 1.39, 15.98], [-1.51, 2.29, 16.89], [-3.03, 3.2, 17.79], [-1.51, 0.9, 18.28], [-3.03, 0.0, 19.18], [-1.51, 3.69, 20.14], [-2.96, 1.43, 20.52], [-1.49, 2.27, 21.56], [-3.09, 3.12, 22.42], [-1.46, 0.93, 23.02], [-3.05, 0.1, 23.64], [-1.9, 3.56, 24.69], [-0.0, 1.64, 6.67], [-7.57, 2.24, 7.65], [-0.0, 3.31, 8.5], [-7.57, 0.95, 9.11], [-0.0, 0.0, 9.99], [-7.57, 3.66, 10.88], [-9.08, 1.37, 11.4], [-7.57, 2.29, 12.3], [0.0, 3.2, 13.21], [-7.57, 0.9, 13.69], [0.0, 0.0, 14.59], [-7.57, 3.68, 15.5], [0.0, 1.39, 15.98], [-7.57, 2.29, 16.89], [0.0, 3.2, 17.79], [-7.57, 0.9, 18.28], [0.0, 0.0, 19.18], [-7.57, 3.69, 20.14], [-9.08, 1.4, 20.6], [-7.59, 2.27, 21.56], [-0.0, 3.18, 22.54], [-7.62, 0.92, 23.02], [0.0, 4.05, 24.3], [-7.18, 3.56, 24.69], [-2.27, 1.12, 37.88], [-2.27, 3.41, 38.09], [-2.27, 3.41, 35.78], [-2.27, 1.12, 35.84], [-2.27, 1.12, 33.59], [-2.27, 3.41, 33.59], [-2.26, 3.41, 31.32], [-2.27, 1.12, 31.37], [-2.3, 1.12, 29.15], [-2.26, 3.41, 29.11], [-2.26, 3.4, 27.0], [-2.27, 1.13, 26.88], [-6.81, 1.12, 37.88], [-6.81, 3.41, 38.09], [-6.81, 3.41, 35.78], [-6.81, 1.12, 35.84], [-6.81, 1.12, 33.59], [-6.81, 3.41, 33.59], [-6.82, 3.41, 31.32], [-6.81, 1.12, 31.37], [-6.78, 1.12, 29.15], [-6.82, 3.41, 29.11], [-6.82, 3.4, 27.0], [-6.81, 1.13, 26.88], [-4.54, 3.41, 37.88], [-4.54, 1.12, 38.09], [-4.54, 1.12, 35.78], [-4.54, 3.41, 35.84], [-4.54, 3.41, 33.59], [-4.54, 1.12, 33.59], [-4.54, 1.12, 31.32], [-4.54, 3.41, 31.37], [-4.54, 3.4, 29.14], [-4.54, 1.12, 29.12], [-4.54, 1.11, 27.01], [-4.54, 3.37, 26.9], [-9.08, 3.41, 37.88], [-9.08, 1.12, 38.09], [-9.08, 1.12, 35.78], [-9.08, 3.41, 35.84], [-9.08, 3.41, 33.59], [-9.08, 1.12, 33.59], [-9.08, 1.12, 31.32], [-0.0, 3.42, 31.36], [-0.0, 3.43, 29.15], [-9.08, 1.13, 29.1], [-0.0, 1.15, 27.07], [-0.0, 3.44, 26.84]], "largest_force_eV_per_A": 0.06}, "notes_on_the_results": {"known_limit": "Against measurements of liquid metals on crystals with a gap, this method's works of separation did worse than predicting no change. They are those of ideal, clean faces, and can be many times the measured ones, above all on diamond, SiC and nitrides. ", "warnings": ["The joined cell has rearranged, moving an atom of F in MgF₂ by 1.5 Å, and another search could end elsewhere."]}, "run_times": ["structure search with the learned potential PET-MAD and D3 (120 atoms): 258 s on 16 vCPUs (AMD EPYC).", "r²SCAN+rVV10 potentials and edges of a bulk crystal in our DFT code (6 atoms): 3 s on 16 vCPUs (AMD EPYC).", "HSE06 band edges of a bulk crystal in our DFT code (6 atoms): 5 s on 16 vCPUs (Intel Xeon).", "r²SCAN+rVV10 relaxation of a slab in our DFT code, 3 runs (48 to 120 atoms): 36 to 400 s each on 16 vCPUs (AMD EPYC, Intel Xeon).", "r²SCAN+rVV10 single point of a slab in our DFT code, 3 runs (48 to 120 atoms): 61 to 698 s each on 16 vCPUs (AMD EPYC, Intel Xeon)."]}